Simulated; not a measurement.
{"formula": "SrIrO4", "space_group": "Pbcm", "property": "phonon spectrum", "method": {"name": "harmonic phonons by finite displacements in r²SCAN", "program": "The DFT code for the forces and phonopy 4.13 for the interpolation, with our own scripts for the force constants and sums", "known_error": "In our tests on crystals that r²SCAN makes magnetic metals, the highest optical frequency at Γ, without any longitudinal shift, was typically 4% from the measured one and at worst 19% (12 crystals), but it gave a stable ferromagnet (hcp Co) a large imaginary mode in two programs."}, "notes": ["The force constants are from frozen waves at 8 distinct wavevectors, on a superlattice that is at least 11 Å across.", "The electrons are smeared by 0.15 eV, which weakens any anomaly that comes from the Fermi surface.", "The sums over the modes are given whether or not the crystal survives to each temperature, and leave out anharmonicity, thermal expansion, the electrons' part and the spins' part.", "The k-points can move a metal's low modes far: in our tests a denser mesh raised one by half in one metal, and made a large imaginary one real in another.", "The spectrum is that of this magnetic state, and weak moments that the real metal lacks could hide an instability.", "An instability that the Fermi surface causes between the calculated wavevectors could be missed, as could a weak one to a uniform strain.", "The Debye temperature is that of a Debye spectrum with the same mean frequency, and can lie far from the usual one, which rests on the sound waves.", "The dispersion's lines are in the reciprocal axes of the conventional cell, and run from Γ up to the wave that doubles the primitive cell. A point with * is interpolated, which is least sure for the lowest branches, and can make a real mode imaginary.", "Wavevectors q are in the reciprocal axes of the conventional cell.", "The values leave out spin–orbit coupling.", "The remaining notes are on the crystal's structure and ground state.", "A non-collinear magnetic order, of which none was calculated, may be lower.", "The ground state's band edges weren't searched for again with spin–orbit coupling, so its gap with that may be too wide. The ground state's two gaps alone don't show whether spin–orbit coupling has inverted the bands.", "Without a U, r²SCAN can turn an insulating oxide or halide with moments into a metal.", "The magnetic orders were compared without spin–orbit coupling, which is strong on Ir, and can change which is lowest.", "r²SCAN can give a metal moments that are too large, or that the real one lacks, and can choose the wrong order."], "caution": "Some of these results are doubtful; see the notes after them.", "structure": {"cell": {"a": 5.573, "b": 7.346, "c": 7.357}, "sites": [["Sr", "4d", 0.4783, 0.1868, 0.25], ["Ir", "4a", 0, 0, 0], ["O", "4c", 0.1391, 0.25, 0], ["O", "4d", 0.1157, 0.5266, 0.25], ["O", "8e", 0.3032, 0.5806, 0.5684]], "relaxed_in": "r²SCAN", "starting_structure": "a guess, made by putting other elements into another crystal's structure, and relaxing or resizing it with learned potentials"}, "values": {"has_imaginary_modes": false, "highest_frequency_cm-1": 765, "optical_frequencies_at_gamma_cm-1": [59, 82, 85, 86, 94, 98, 114, 118, 134, 135, 135, 135, 136, 140, 158, 159, 161, 177, 189, 199, 211, 227, 245, 245, 250, 253, 269, 276, 277, 279, 285, 296, 298, 299, 304, 310, 315, 320, 325, 327, 332, 355, 388, 388, 395, 415, 420, 442, 462, 462, 472, 493, 495, 544, 571, 604, 604, 608, 615, 635, 643, 654, 683, 706, 710, 720, 721, 724, 753], "frequencies_at_zone_boundary_cm-1": {"q = (0, 1/2, 0)": [56, 56, 61, 61, 99, 99, 107, 107, 122, 122, 122, 122, 133, 133, 146, 146, 148, 148, 159, 159, 171, 171, 179, 179, 229, 229, 251, 251, 261, 261, 273, 273, 288, 288, 298, 298, 312, 312, 319, 319, 328, 328, 343, 343, 357, 357, 398, 398, 420, 420, 434, 434, 466, 466, 494, 494, 577, 577, 603, 603, 612, 612, 656, 656, 670, 670, 704, 704, 726, 726, 742, 742], "q = (0, 0, 1/2)": [61, 61, 65, 65, 86, 86, 104, 104, 125, 125, 129, 129, 134, 134, 137, 137, 146, 146, 166, 166, 177, 177, 192, 192, 222, 222, 256, 256, 256, 256, 262, 262, 286, 286, 298, 298, 305, 305, 319, 319, 324, 324, 353, 353, 362, 362, 386, 386, 415, 415, 452, 452, 471, 471, 478, 478, 561, 561, 608, 608, 655, 655, 658, 658, 674, 674, 694, 694, 724, 724, 745, 745], "q = (1/2, 0, 0)": [61, 62, 64, 67, 80, 90, 101, 103, 105, 110, 112, 113, 116, 126, 126, 132, 142, 157, 170, 172, 173, 200, 203, 214, 217, 218, 236, 238, 242, 244, 254, 258, 274, 285, 299, 301, 301, 306, 314, 317, 329, 338, 349, 349, 375, 383, 391, 400, 407, 435, 440, 441, 460, 465, 495, 501, 545, 575, 595, 605, 606, 622, 622, 628, 688, 697, 704, 704, 708, 713, 714, 765], "q = (1/2, 0, 1/2)": [64, 64, 73, 73, 93, 93, 103, 103, 118, 118, 124, 124, 136, 136, 145, 145, 156, 156, 173, 173, 174, 174, 184, 184, 221, 221, 229, 229, 244, 244, 257, 257, 278, 278, 285, 285, 312, 312, 329, 329, 337, 337, 362, 362, 366, 366, 390, 390, 422, 422, 446, 446, 462, 462, 482, 482, 565, 565, 609, 609, 647, 647, 654, 654, 692, 692, 693, 693, 715, 715, 747, 747], "q = (0, 1/2, 1/2)": [75, 75, 75, 75, 100, 100, 100, 100, 132, 132, 132, 132, 142, 142, 142, 142, 158, 158, 158, 158, 173, 173, 173, 173, 232, 232, 232, 232, 267, 267, 267, 267, 292, 292, 292, 292, 318, 318, 318, 318, 338, 338, 338, 338, 378, 378, 378, 378, 425, 425, 425, 425, 474, 474, 474, 474, 588, 588, 588, 588, 661, 661, 661, 661, 684, 684, 684, 684, 737, 737, 737, 737], "q = (1/2, 1/2, 0)": [77, 77, 86, 86, 91, 91, 98, 98, 108, 108, 121, 121, 132, 132, 152, 152, 155, 155, 164, 164, 169, 169, 176, 176, 230, 230, 231, 231, 244, 244, 260, 260, 285, 285, 287, 287, 308, 308, 330, 330, 338, 338, 359, 359, 376, 376, 390, 390, 431, 431, 434, 434, 451, 451, 497, 497, 576, 576, 601, 601, 615, 615, 639, 639, 695, 695, 709, 709, 710, 710, 744, 744], "q = (1/2, 1/2, 1/2)": [83, 83, 83, 83, 103, 103, 103, 103, 130, 130, 130, 130, 137, 137, 137, 137, 152, 152, 152, 152, 184, 184, 184, 184, 230, 230, 230, 230, 245, 245, 245, 245, 284, 284, 284, 284, 320, 320, 320, 320, 360, 360, 360, 360, 377, 377, 377, 377, 429, 429, 429, 429, 469, 469, 469, 469, 588, 588, 588, 588, 655, 655, 655, 655, 694, 694, 694, 694, 733, 733, 733, 733]}, "dispersion_cm-1": {"(ζ, 0, 0)": {"ζ = 0": [0, 0, 0, 59, 82, 85, 86, 94, 98, 114, 118, 134, 135, 135, 135, 136, 140, 158, 159, 161, 177, 189, 199, 211, 227, 245, 245, 250, 253, 269, 276, 277, 279, 285, 296, 298, 299, 304, 310, 315, 320, 325, 327, 332, 355, 388, 388, 395, 415, 420, 442, 462, 462, 472, 493, 495, 544, 571, 604, 604, 608, 615, 635, 643, 654, 683, 706, 710, 720, 721, 724, 753], "ζ = 1/4*": [30, 40, 66, 67, 74, 89, 95, 98, 105, 111, 113, 118, 127, 129, 130, 136, 138, 157, 164, 167, 174, 196, 208, 208, 222, 233, 243, 244, 249, 252, 259, 265, 276, 282, 298, 299, 301, 302, 319, 319, 328, 334, 336, 354, 356, 379, 387, 396, 415, 430, 438, 452, 461, 470, 496, 498, 545, 573, 599, 604, 607, 618, 629, 634, 670, 691, 704, 711, 713, 718, 719, 759], "ζ = 1/2": [61, 62, 64, 67, 80, 90, 101, 103, 105, 110, 112, 113, 116, 126, 126, 132, 142, 157, 170, 172, 173, 200, 203, 214, 217, 218, 236, 238, 242, 244, 254, 258, 274, 285, 299, 301, 301, 306, 314, 317, 329, 338, 349, 349, 375, 383, 391, 400, 407, 435, 440, 441, 460, 465, 495, 501, 545, 575, 595, 605, 606, 622, 622, 628, 688, 697, 704, 704, 708, 713, 714, 765]}, "(0, ζ, 0)": {"ζ = 0": [0, 0, 0, 59, 82, 85, 86, 94, 98, 114, 118, 134, 135, 135, 135, 136, 140, 158, 159, 161, 177, 189, 199, 211, 227, 245, 245, 250, 253, 269, 276, 277, 279, 285, 296, 298, 299, 304, 310, 315, 320, 325, 327, 332, 355, 388, 388, 395, 415, 420, 442, 462, 462, 472, 493, 495, 544, 571, 604, 604, 608, 615, 635, 643, 654, 683, 706, 710, 720, 721, 724, 753], "ζ = 1/4*": [28, 32, 69, 74, 80, 86, 96, 97, 101, 114, 121, 129, 132, 139, 139, 142, 145, 153, 155, 164, 168, 180, 193, 202, 227, 238, 249, 251, 253, 269, 270, 279, 285, 288, 297, 298, 305, 316, 317, 318, 320, 322, 332, 333, 353, 377, 391, 400, 414, 422, 435, 453, 463, 470, 492, 495, 554, 583, 596, 607, 610, 615, 646, 650, 659, 680, 705, 706, 723, 725, 730, 751], "ζ = 1/2": [56, 56, 61, 61, 99, 99, 107, 107, 122, 122, 122, 122, 133, 133, 146, 146, 148, 148, 159, 159, 171, 171, 179, 179, 229, 229, 251, 251, 261, 261, 273, 273, 288, 288, 298, 298, 312, 312, 319, 319, 328, 328, 343, 343, 357, 357, 398, 398, 420, 420, 434, 434, 466, 466, 494, 494, 577, 577, 603, 603, 612, 612, 656, 656, 670, 670, 704, 704, 726, 726, 742, 742]}, "(0, 0, ζ)": {"ζ = 0": [0, 0, 0, 59, 82, 85, 86, 94, 98, 114, 118, 134, 135, 135, 135, 136, 140, 158, 159, 161, 177, 189, 199, 211, 227, 245, 245, 250, 253, 269, 276, 277, 279, 285, 296, 298, 299, 304, 310, 315, 320, 325, 327, 332, 355, 388, 388, 395, 415, 420, 442, 462, 462, 472, 493, 495, 544, 571, 604, 604, 608, 615, 635, 643, 654, 683, 706, 710, 720, 721, 724, 753], "ζ = 1/4*": [32, 34, 72, 80, 80, 83, 89, 90, 102, 121, 123, 129, 134, 134, 135, 137, 154, 155, 156, 159, 180, 186, 187, 211, 216, 243, 247, 255, 257, 262, 269, 279, 280, 281, 292, 304, 308, 308, 311, 317, 320, 324, 333, 339, 357, 382, 386, 391, 413, 419, 442, 464, 466, 468, 486, 487, 551, 569, 597, 611, 631, 636, 648, 651, 662, 687, 692, 703, 721, 725, 735, 751], "ζ = 1/2": [61, 61, 65, 65, 86, 86, 104, 104, 125, 125, 129, 129, 134, 134, 137, 137, 146, 146, 166, 166, 177, 177, 192, 192, 222, 222, 256, 256, 256, 256, 262, 262, 286, 286, 298, 298, 305, 305, 319, 319, 324, 324, 353, 353, 362, 362, 386, 386, 415, 415, 452, 452, 471, 471, 478, 478, 561, 561, 608, 608, 655, 655, 658, 658, 674, 674, 694, 694, 724, 724, 745, 745]}}, "density_of_states": {"bin_width_cm-1": 40, "percent_of_modes": [0, 4, 10, 12, 7, 5, 8, 8, 8, 5, 4, 5, 2, 1, 4, 4, 4, 6, 4, 0]}, "mean_frequency_cm-1": 341, "mean_frequency_by_element_cm-1": {"Sr": 133, "Ir": 192, "O": 430}, "debye_temperature_of_the_mean_frequency_K": 654, "widest_gap_cm-1": 43, "branch_groups": [{"branches": 48, "range_cm-1": [0, 401], "kinetic_energy_percent": {"O": 52, "Sr": 25, "Ir": 23}}, {"branches": 8, "range_cm-1": [407, 501], "kinetic_energy_percent": {"O": 97}}, {"branches": 16, "range_cm-1": [544, 765], "kinetic_energy_percent": {"O": 96}}], "zero_point_energy_meV_per_atom": 63.4, "vibrational_free_energy_meV_per_atom": {"50 K": 63, "100 K": 61, "200 K": 51, "298 K": 33, "600 K": -59, "1000 K": -236}, "vibrational_entropy_J_per_K_mol_atoms": {"50 K": 1.5, "100 K": 5.6, "200 K": 14.0, "298 K": 21.1, "600 K": 36.2, "1000 K": 48.4}, "isochoric_heat_capacity_J_per_K_mol_atoms": {"50 K": 3.5, "100 K": 8.7, "200 K": 15.7, "298 K": 19.4, "600 K": 23.2, "1000 K": 24.3}, "isochoric_specific_heat_at_298_K_J_per_g_K": 0.339, "mean_on_site_force_constant_N_per_m": {"Sr": 103, "Ir": 661, "O": 205}, "rms_displacement_along_one_axis_at_298_K_Å": {"Sr": 0.083, "Ir": 0.056, "O": 0.084}, "rms_displacement_along_one_axis_at_0_K_Å": {"Sr": 0.04, "Ir": 0.026, "O": 0.056}, "rms_displacement_by_axis_at_298_K_Å": {"Sr": {"a": 0.088, "b": 0.078, "c": 0.082}, "Ir": {"a": 0.059, "b": 0.055, "c": 0.053}, "O": {"a": 0.081, "b": 0.086, "c": 0.085}}}, "ground_state": {"method": "r²SCAN", "program": "dft", "energy_above_hull_meV_per_atom": 13, "magnetic_order": "antiferromagnetic"}, "notes_on_the_results": {"notes": ["The zone's boundary is listed only where a wave doubles the cell. The softest mode there has 47% of its kinetic energy on Ir, 33% on Sr and 19% on O, and moves the atoms mostly along a.", "It's calculated as a metal, without LO–TO splitting, so if the real crystal has a gap, the top of each band of modes may be too low.", "The forces are those of its calculated antiferromagnetic order at 0 K.", "The remaining notes are on the crystal's structure and ground state.", "Against the structure on which the magnetic orders were first compared, the lowest one's relaxation strains the crystal by up to 1.5%."]}, "run_times": {"this_property": ["r²SCAN single point, 93 runs (spin-polarised): from 45 s (48 atoms, 64 k-points) to 5.0 min (96 atoms, 32 k-points) on 16 vCPUs, summing to 3.3 h.", "phonopy, phonon spectrum and thermal properties from given force constants (24 atoms): 2 s on 4 vCPUs (AMD EPYC).", "phonopy, phonon density of states from given force constants (24 atoms): 2 s on 4 vCPUs (AMD EPYC).", "phonopy, phonon dispersion from given force constants (24 atoms): 1 s on 4 vCPUs (AMD EPYC).", "Together these used 53 vCPU-hours."]}}